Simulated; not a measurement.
{"title": "Ordered monolayers of R–COOH (R = 11-hydroxyundecyl) on bare α-Al₂O₃(0001)", "method": "Plane-wave PAW DFT in VASP 6.6.1, at 0 K with no vibrations. rev-vdW-DF2 relaxed the structures, and r²SCAN+rVV10, optB88-vdW and BEEF-vdW are single points on those. The three vdW-DFs use VASP's recommended PAW datasets at 500 eV, and r²SCAN+rVV10 harder ones at 600 eV. The single points have real-space projectors, a dipole correction and on a metal a finer mesh of k-points than the relaxations. Smearing is Gaussian, of 0.15 eV on a metal and otherwise 0.03, and energies are extrapolated to none. At each density, rigid molecules with extended chains were packed from random starts, the learned potential PET-MAD-S with D3 relaxed and varied the best of those, and DFT relaxed the lowest few. The free molecule is the lowest of up to four conformers, with its chain extended. A second search on the potential began from the lowest arrangements of the heads and their protons that it had found with ethyl tails. Where a layer seemed to lie too high it had a further start, which was built from a like layer with another tail or on a like face, or came from a longer search on the potential.", "known_errors": "This kind of calculation missed our marks against measured monolayers, each of which was compared at its measured density, or else at the one with the lowest energy per molecule. For 33 layers the change of work function was off by 0.5 to 0.6 eV (69 to 87%, by the functional), mostly too negative, which is about as poor as guessing one value. Only 8 of those were measured from a clean face, and there rev-vdW-DF2 was off by 0.4 eV (56%). The tilts of 22 were off by 23° (109%), mostly too large. The thicknesses of 13 were off by 18%, and the densities of 18 by 19%, both mostly too small. The energies are unchecked. A second, harder search of 55 random layers found a packing over 0.1 eV lower for 3 of them, by up to 0.3 eV (16%). It moved their changes of work function, which depend strongly on the packing, by about 0.14 eV (12%) on average, and by up to 1.6 eV. Finer k-points moved 16 layers' energies by at most 0.02 eV (0.3% on average). The layer is a perfect crystal with at most three molecules in its cell, on a flat face. So small a cell can space the heads unevenly, which overstates a layer's crowding. A real layer has disordered chains, domains and pinholes, and may rebuild the face, as thiolates do on Cu, Ag and Au by binding adatoms. The search started from the stated form of the head, with acidic protons free to move, so another form may be lower. No barrier to forming the layer, or to its falling apart, was calculated. The energies leave out the entropy that a gas loses on binding, and any solvent, so they don't by themselves say which density forms. ", "face": {"name": "bare α-Al₂O₃(0001)", "made": "The slab was cut from the bulk crystal, with 4 Al–O₃–Al layers, of which the lowest is held. Its back is bare and relaxed. It keeps the lattice constants of r²SCAN+rVV10, and was relaxed again in each layer's own cell."}, "molecule": {"formula": "C₁₂H₂₄O₃", "smiles": "OC(=O)CCCCCCCCCCCO", "R": "11-hydroxyundecyl"}, "equation": "R–COOH → RCOO* + H*", "notation": "* marks what is on the face, and a negative energy is downhill from the clean face and the gas. The H* is on one of the face's anions. A tilt is from the face's normal, and the thickness runs from the clean face's highest atom to each molecule's highest, both other than H, and is averaged over the cell's molecules. The change of work function is that of the vacuum level over the face, against that under the slab. It leaves out band bending.", "layers": [{"molecules_per_nm²": 5.11, "area_per_molecule_Å²": 19.6, "molecules_in_the_cell": 1, "k_points": "4×4", "energy_of_the_equation_per_molecule_eV": {"rev-vdW-DF2": -3.07, "r²SCAN+rVV10": -3.22, "optB88-vdW": -3.61, "BEEF-vdW": -2.58}, "energy_per_area_in_rev-vdW-DF2_eV_per_nm²": -15.7, "change_of_work_function_eV": {"rev-vdW-DF2": 0.14, "r²SCAN+rVV10": 0.21, "optB88-vdW": 0.16, "BEEF-vdW": 0.27}, "tilt_of_each_tail_degrees": [31], "thickness_Å": 15.8, "gauche_bonds_within_the_cell's_tails": 0, "each_molecule's_bonds_to_the_face_Å": ["O–Al 1.79"], "packings_relaxed_with_the_potential": 224, "DFT's_other_packings_above_it_eV_per_molecule": [0.04, 0.09, 0.18]}, {"molecules_per_nm²": 3.41, "area_per_molecule_Å²": 29.3, "molecules_in_the_cell": 2, "k_points": "3×3", "energy_of_the_equation_per_molecule_eV": {"rev-vdW-DF2": -3.23, "r²SCAN+rVV10": -3.33, "optB88-vdW": -3.75, "BEEF-vdW": -2.97}, "energy_per_area_in_rev-vdW-DF2_eV_per_nm²": -11.0, "change_of_work_function_eV": {"rev-vdW-DF2": -1.33, "r²SCAN+rVV10": -1.31, "optB88-vdW": -1.33, "BEEF-vdW": -1.25}, "tilt_of_each_tail_degrees": [52, 54], "thickness_Å": 11.8, "gauche_bonds_within_the_cell's_tails": 0, "each_molecule's_bonds_to_the_face_Å": ["O–Al 1.86, O–Al 1.86", "O–Al 1.81"], "packings_relaxed_with_the_potential": 476, "DFT's_other_packings_above_it_eV_per_molecule": [0.04, 0.17]}, {"molecules_per_nm²": 2.56, "area_per_molecule_Å²": 39.1, "molecules_in_the_cell": 1, "k_points": "2×4", "energy_of_the_equation_per_molecule_eV": {"rev-vdW-DF2": -3.09, "r²SCAN+rVV10": -3.11, "optB88-vdW": -3.6, "BEEF-vdW": -2.91}, "energy_per_area_in_rev-vdW-DF2_eV_per_nm²": -7.9, "change_of_work_function_eV": {"rev-vdW-DF2": -1.84, "r²SCAN+rVV10": -1.84, "optB88-vdW": -1.85, "BEEF-vdW": -1.8}, "tilt_of_each_tail_degrees": [61], "thickness_Å": 9.7, "gauche_bonds_within_the_cell's_tails": 0, "each_molecule's_bonds_to_the_face_Å": ["O–Al 1.87, O–Al 1.89"], "packings_relaxed_with_the_potential": 240, "DFT's_other_packings_above_it_eV_per_molecule": [0.13, 0.18]}], "between_the_densities": {"molecules_per_nm²_with_the_lowest_energy_per_molecule": {"rev-vdW-DF2": 3.41, "r²SCAN+rVV10": 3.41, "optB88-vdW": 3.41, "BEEF-vdW": 3.41}, "one_density_is_within_0.05_eV_of_the_lowest_in_every_method": true, "energy_of_each_added_molecule_eV": {"from 2.56 to 3.41 per nm²": {"rev-vdW-DF2": -3.7, "r²SCAN+rVV10": -4.0, "optB88-vdW": -4.2, "BEEF-vdW": -3.1}, "from 3.41 to 5.11 per nm²": {"rev-vdW-DF2": -2.7, "r²SCAN+rVV10": -3.0, "optB88-vdW": -3.3, "BEEF-vdW": -1.8}}, "note": "An added molecule's energy is a small difference between two layers, which magnifies their errors several times."}, "structure_of_one_layer": {"molecules_per_nm²": 5.11, "cell_Å": [[4.491, -1.556, 0.0], [-0.898, 4.668, 0.0], [0.0, 0.0, 42.0]], "atoms_Å": ["Al 0.00 0.00 1.00 held", "O 2.92 -0.97 1.14 held", "O 3.87 1.45 1.14 held", "O 1.30 1.07 1.14 held", "Al 0.90 2.59 2.00 held", "Al 2.69 0.52 2.30", "O 0.61 4.04 3.29", "O -0.22 1.63 3.30", "O 2.30 2.11 3.31", "Al 0.01 0.00 4.18", "Al 0.90 2.59 4.63", "O -0.61 3.24 5.52", "O 1.11 0.94 5.51", "O 2.18 3.62 5.49", "Al 2.71 0.55 6.44", "Al -0.08 0.00 6.78", "O 2.37 1.99 7.60", "O 1.46 -0.45 7.83", "O 4.04 -0.03 7.64", "Al 0.85 2.48 8.28", "O 2.12 0.52 10.13", "C 1.79 1.61 10.64", "O 0.97 2.45 10.06", "C 2.35 2.05 11.97", "C 2.95 0.91 12.79", "C 3.47 1.38 14.15", "C 4.04 0.23 14.99", "C 4.54 0.67 16.36", "C 5.10 -0.48 17.20", "C 5.60 -0.05 18.58", "C 6.16 -1.21 19.40", "C 6.66 -0.79 20.78", "C 7.28 -1.94 21.57", "C 7.79 -1.50 22.94", "O 8.57 -2.52 23.60", "H 3.12 2.80 11.73", "H 1.56 2.59 12.52", "H 3.75 0.44 12.21", "H 2.18 0.13 12.94", "H 2.66 1.88 14.71", "H 4.25 2.15 14.01", "H 4.86 -0.26 14.43", "H 3.25 -0.54 15.12", "H 3.72 1.16 16.92", "H 5.33 1.44 16.24", "H 5.92 -0.98 16.65", "H 4.31 -1.25 17.32", "H 4.78 0.44 19.13", "H 6.38 0.72 18.46", "H 6.98 -1.69 18.84", "H 5.38 -1.98 19.52", "H 7.42 0.02 20.67", "H 5.84 -0.34 21.37", "H 8.12 -2.37 21.00", "H 6.53 -2.74 21.70", "H 8.48 -0.64 22.83", "H 6.95 -1.18 23.58", "H 7.97 -3.24 23.87", "H 1.69 0.06 8.71"]}, "run_times": ["rev-vdW-DF2 relaxation of a molecule in VASP, with the learned potential PET-MAD-S choosing the steps, 3 runs (39 atoms): 444 to 536 s each on 32 vCPUs (AMD EPYC).", "single points of a molecule in VASP, in rev-vdW-DF2, optB88-vdW, BEEF-vdW (39 atoms): 585 s on 32 vCPUs (AMD EPYC).", "single points of a molecule in VASP, in r²SCAN+rVV10 (39 atoms): 527 s on 32 vCPUs (AMD EPYC).", "search over packings with the learned potential PET-MAD-S and D3, 12 runs (31 to 79 atoms): 130 to 660 s each on 16 vCPUs (AMD EPYC, Intel Xeon).", "rev-vdW-DF2 relaxation in VASP, with the learned potential PET-MAD-S choosing the steps, 13 runs (59 to 138 atoms): 446 to 1,734 s each on 32 vCPUs (AMD EPYC, Intel Xeon).", "rev-vdW-DF2 relaxation in VASP, with the learned potential PET-MAD-S choosing the steps, 4 runs (20 to 40 atoms): 443 to 1,197 s each on 16 vCPUs (AMD EPYC, Intel Xeon).", "single points in VASP, in rev-vdW-DF2, optB88-vdW, BEEF-vdW, 4 runs (59 to 138 atoms): 478 to 1,028 s each on 32 vCPUs (AMD EPYC, Intel Xeon).", "single points in VASP, in r²SCAN+rVV10, 6 runs (20 to 138 atoms): 370 to 2,961 s each on 32 vCPUs (AMD EPYC, Intel Xeon).", "single points in VASP, in rev-vdW-DF2, with spin, 3 runs (59 to 138 atoms): 389 to 662 s each on 32 vCPUs (AMD EPYC, Intel Xeon).", "single points in VASP, in rev-vdW-DF2, optB88-vdW, BEEF-vdW, 2 runs (20 to 40 atoms): 427 to 728 s each on 16 vCPUs (AMD EPYC).", "search over packings with the learned potential PET-MAD-S and D3, 6 runs (82 to 138 atoms): 831 to 1,643 s each on 32 vCPUs (AMD EPYC, Intel Xeon)."]}